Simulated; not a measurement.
{"series": "The 180° wall on (11-20), the armchair inversion boundary, in bulk BeO that is strained across its polar axis", "what_changes": "the biaxial strain", "about": "These values are gathered from the members' own records, and the series may have further members that aren't given here. A pair of members is compared in the methods that have both. The methods disagree on it if two put it in opposite orders, each by more than any stated margin, and it's otherwise too close to tell if one is within that margin. Signs are counted likewise. A percentage is null where the mean size is within the margin. Agreement between methods doesn't show that they're right.", "quantities": [{"quantity": "the wall's energy, in mJ/m²", "methods_and_checks": ["Plane-wave PAW DFT at 0 K in the DFT code. r²SCAN+rVV10, r²SCAN and PBEsol each have their own structures, and the LDA and HSE06 are single points on the first's, scaled to their own lattices. No directly measured wall energy was found to check these against."], "members": [{"member": "−4%", "r²SCAN+rVV10": 314.6, "r²SCAN": 293.1, "PBEsol": 309.8, "LDA": 346.9, "HSE06": 285.4}, {"member": "−2%", "r²SCAN+rVV10": 287.7, "r²SCAN": 268.7, "PBEsol": 281.6, "LDA": 315.1, "HSE06": 259.8}, {"member": "0%", "r²SCAN+rVV10": 262.6, "r²SCAN": 245.8, "PBEsol": 255.3, "LDA": 285.8, "HSE06": 237.0}, {"member": "+2%", "r²SCAN+rVV10": 239.8, "r²SCAN": 224.9, "PBEsol": 231.1, "LDA": 258.5, "HSE06": 216.0}, {"member": "+4%", "r²SCAN+rVV10": 219.2, "r²SCAN": 206.0, "PBEsol": 210.0, "LDA": 234.1, "HSE06": 196.8}], "agreement": {"margin": 2.0, "all methods": {"on_each_member's_sign": {"agree": 5, "disagree": 0}, "on_each_pair's_order": {"agree": 10, "disagree": 0}}, "r²SCAN against r²SCAN+rVV10": {"on_each_member's_sign": {"agree": 5, "disagree": 0}, "on_each_pair's_order": {"agree": 10, "disagree": 0}, "mean_difference": -17.1, "mean_absolute_difference_as_percent_of_the_mean_size": 6.5, "mean_absolute_difference_in_changes_between_members_as_percent_of_their_mean_size": 8.7}, "PBEsol against r²SCAN+rVV10": {"on_each_member's_sign": {"agree": 5, "disagree": 0}, "on_each_pair's_order": {"agree": 10, "disagree": 0}, "mean_difference": -7.22, "mean_absolute_difference_as_percent_of_the_mean_size": 2.7, "mean_absolute_difference_in_changes_between_members_as_percent_of_their_mean_size": 4.8}, "LDA against r²SCAN+rVV10": {"on_each_member's_sign": {"agree": 5, "disagree": 0}, "on_each_pair's_order": {"agree": 10, "disagree": 0}, "mean_difference": 23.3, "mean_absolute_difference_as_percent_of_the_mean_size": 8.8, "mean_absolute_difference_in_changes_between_members_as_percent_of_their_mean_size": 18.2}, "HSE06 against r²SCAN+rVV10": {"on_each_member's_sign": {"agree": 5, "disagree": 0}, "on_each_pair's_order": {"agree": 10, "disagree": 0}, "mean_difference": -25.8, "mean_absolute_difference_as_percent_of_the_mean_size": 9.7, "mean_absolute_difference_in_changes_between_members_as_percent_of_their_mean_size": 7.4}}}, {"quantity": "the barrier to one step of the whole wall, in mJ/m²", "methods_and_checks": ["Plane-wave PAW DFT at 0 K in the DFT code. r²SCAN+rVV10, r²SCAN and PBEsol each have their own structures, and the LDA and HSE06 are single points on the first's, scaled to their own lattices. These barriers are for a periodic cell, and none has been checked against a measurement. In AlN eight defects' effects on one changed by 100% of their mean size, on average, in a cell of twice the area."], "members": [{"member": "−4%", "r²SCAN+rVV10": 388.4, "r²SCAN": 382.0, "PBEsol": 374.6, "LDA": 411.2, "HSE06": 385.0}, {"member": "−2%", "r²SCAN+rVV10": 336.3, "r²SCAN": 331.6, "PBEsol": 321.3, "LDA": 352.0, "HSE06": 333.8}, {"member": "0%", "r²SCAN+rVV10": 297.9, "r²SCAN": 295.1, "PBEsol": 281.6, "LDA": 307.1, "HSE06": 296.6}, {"member": "+2%", "r²SCAN+rVV10": 269.7, "r²SCAN": 268.7, "PBEsol": 251.8, "LDA": 272.9, "HSE06": 269.5}, {"member": "+4%", "r²SCAN+rVV10": 249.2, "r²SCAN": 249.4, "PBEsol": 229.1, "LDA": 246.4, "HSE06": 250.0}], "agreement": {"margin": 2.0, "all methods": {"on_each_member's_sign": {"agree": 5, "disagree": 0}, "on_each_pair's_order": {"agree": 10, "disagree": 0}}, "r²SCAN against r²SCAN+rVV10": {"on_each_member's_sign": {"agree": 5, "disagree": 0}, "on_each_pair's_order": {"agree": 10, "disagree": 0}, "mean_difference": -2.94, "mean_absolute_difference_as_percent_of_the_mean_size": 1.0, "mean_absolute_difference_in_changes_between_members_as_percent_of_their_mean_size": 4.9}, "PBEsol against r²SCAN+rVV10": {"on_each_member's_sign": {"agree": 5, "disagree": 0}, "on_each_pair's_order": {"agree": 10, "disagree": 0}, "mean_difference": -16.6, "mean_absolute_difference_as_percent_of_the_mean_size": 5.4, "mean_absolute_difference_in_changes_between_members_as_percent_of_their_mean_size": 4.5}, "LDA against r²SCAN+rVV10": {"on_each_member's_sign": {"agree": 5, "disagree": 0}, "on_each_pair's_order": {"agree": 10, "disagree": 0}, "mean_difference": 9.62, "mean_absolute_difference_as_percent_of_the_mean_size": 3.5, "mean_absolute_difference_in_changes_between_members_as_percent_of_their_mean_size": 18.5}, "HSE06 against r²SCAN+rVV10": {"on_each_member's_sign": {"agree": 5, "disagree": 0}, "on_each_pair's_order": {"agree": 10, "disagree": 0}, "mean_difference": -1.32, "mean_absolute_difference_as_percent_of_the_mean_size": 0.5, "mean_absolute_difference_in_changes_between_members_as_percent_of_their_mean_size": 3.1}}}]}